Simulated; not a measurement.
{"series": "Thermal ALD from Ir(Me-amd)(CO)2 and AlH3(N(CH3)3)", "what_changes": "the film or its face", "about": "These values are gathered from the members' own records, and the series may have further members that aren't given here. A pair of members is compared in the methods that have both. The methods disagree on it if two put it in opposite orders, each by more than any stated margin, and it's otherwise too close to tell if one is within that margin. Signs are counted likewise. A percentage is null where the mean size is within the margin. Agreement between methods doesn't show that they're right.", "quantities": [{"quantity": "the lowest temperature at which the precursor by itself goes on depositing its metal, or a carbide, nitride, oxide or phosphide of it, in K", "methods_and_checks": ["Our own mean-field simulations of thermal ALD on one face of the film, every 25 °C from 50 to 650 °C, with rate constants from plane-wave DFT: rev-vdW-DF2's structures and vibrations, and each functional's single points. Doses are 10 Pa of the precursor for 2 s and 100 Pa of each co-reactant for 10 s. optB88-vdW is close kin to rev-vdW-DF2, and RPBE has no dispersion, which can give a molecule a false barrier to landing. The model has only the film's own surface and buries free carbon only where a quantity says so, so it can miss the decomposition that ends a real window. It assumes that by-products never return, so that an uphill cycle can run, that a dose of Si or B limits itself, and that just one layer of a compound film can react in a cycle, and mixes freely. It also assumes that H and a co-reactant's own species don't crowd the precursor's, though in DFT's layers they do. Many windows rest on that, so a note gives rev-vdW-DF2's value with shared crowding where it differs. Each cycle has its own list of steps, whose choice can change a carbon-bearing precursor's growth hundreds of times, and decide whether there is any. A full layer can jam, since a step's products need their whole size in it, which can give a false lack of growth. Growth can be very sensitive to those sizes: making one residue 7% smaller cut one cycle's a hundredfold, and giving fragments that differ only in H their own sizes, in place of one, moved some onsets by over 200 K, in several functionals alike. Growth counts as the film's where it's near its composition, the precursor doesn't go on depositing with its residues, and no one foreign solid stays favoured, with over one atom a nm² of its foreign elements on the face, through all the doses (in unlimited growth, the precursor's) of the last cycle, or of most of the last ones where they swing. One usually is after some dose, so a real film may be impure. Growth doesn't count as self-limited where a longer dose of the precursor, or of a co-reactant with Al or Zn, was found to raise the deposit steeply, to several layers. All four functionals put every checked deposition from a halide, a carbonyl or RuO4 too far uphill, by about half of its enthalpy's mean size, so a lack of growth, or etching, may be false even where they agree. This model missed our pass mark against published processes (70% of each outcome right, and temperatures within 50 K, better than guessing their median and 75% in order). So did an earlier version, whose cases guided its changes. It ran at its own doses, on flat faces, and is fitted to no case, but wasn't built blind to any. Growth counted, self-limited or not, at any temperature that the paper tried, unless one foreign solid stayed favoured. The figures are rev-vdW-DF2's. Its new cases are too few for a pass. Of 6 processes that grew the metal, it grew it in 3, but all of those are just old cases with one more dose. In 6 that grew an oxide or a nitride, it grew no metal, but nothing else either. For 7 precursors, its temperatures of decomposition were a mean 219 K from the published ones (42% of the absolute temperature; +162 K with its sign), or 120 K (23%; +40 K) if their carbon can become graphite, against 85 K for guessing their median. Many of the published ones are only upper bounds, and one is disputed. On the old cases, which are no test of the changes, it grew the metal in 19 of the 24 that did (RPBE in 4, and rev-vdW-DF2 in 2 if every adsorbate crowds every other), and wrongly in 3 of the 11 that didn't. It was off by 78 K (16%; +58 K) in 18 lowest reported temperatures of growth, against 47 K for guessing, and by 267 K (50%; +255 K) in 8 of decomposition, or 126 K (24%; +37 K) with graphite, against 86 K. Temperatures outside 50 to 650 °C count as those ends, and without graphite 9 of the 15 precursors didn't decompose below 650 °C. Most of the processes that grew the metal burn the ligands of Ru, Rh or Ir, and none confirms the model's growth from a chloride, or of a silicide or an aluminide. The model also missed our pass mark on published processes for Co, Cu, Ni, Pt, W and four nitrides, with no silicide or aluminide among them. They were listed beforehand, but the model was then changed after runs on closely related cycles, and a few weren't calculated. In rev-vdW-DF2 it grew the metal in 13 of 15 that did (7 if every adsorbate crowds every other, and 4 in RPBE), though two of those were only a Cu precursor's own decomposition. The count stayed at 13 until more of nitrogen's steps were added, which made it 14, but that came after these results had been seen, so the gain is no test. It grew the metal in just 2 of 12 more that had been set aside as poorer tests. It grew a conducting nitride in 2 of 10 that did, and only from 450 °C. Of 28 that gave an oxide, another nitride or nothing, it wrongly grew the conductor in 11 (4 with that crowding), and nothing in 14. With O₂ or O₃ as the only co-reactant, all 12 processes of Co, Cu, Ni and W really gave oxides, but it gave the metal in 7. It was off by a mean 122 K (23% of the absolute temperature; +89 K with its sign) in 11 lowest reported temperatures of growth, most of all on the nitrides, against 79 K for guessing their median. In 11 temperatures of decomposition, many only bounds and none on Cu or Ni, it was off by 264 K (51%; +264 K), or 135 K (26%; +84 K) with graphite, against 66 K. Those figures count as 650 °C the 2 that didn't grow below that, and the 7 that didn't decompose (1 with graphite)."], "members": [{"member": "Ir(111)", "note": "With shared crowding, 398 K. The precursor's carbon has no sink in the model's main runs, so any that stays shuts the face, and limits the growth by assumption. A lack of deposition by the precursor alone, or a window's upper end, is therefore no sign that it's stable. In the other limit, if its carbon can also become graphite with no barrier, which may be too easy, the precursor alone first goes on depositing at 175 °C in rev-vdW-DF2. Only bare C atoms and chains become graphite, so any other fragments can jam the face, and delay that by over 100 K.", "rev-vdW-DF2": 523.0, "r²SCAN+rVV10": 548.0, "optB88-vdW": 448.0, "RPBE": 473.0}, {"member": "IrAl(110)", "note": "Any metal from the precursor by itself grows at this compound face's rates, though it would soon cover the face, so such growth may be false. As the precursor lands, a ligand already lets go of much of its hold on the metal, so its binding includes that, and its first barriers aren't those of the whole molecule. Whether a search finds such a form is partly chance, and can make similar precursors' binding differ by over 2 eV. The precursor's carbon has no sink in the model's main runs, so any that stays shuts the face, and limits the growth by assumption. A lack of deposition by the precursor alone, or a window's upper end, is therefore no sign that it's stable. In the other limit, if its carbon can also become graphite with no barrier, which may be too easy, the precursor alone first goes on depositing at 125 °C in rev-vdW-DF2. Only bare C atoms and chains become graphite, so any other fragments can jam the face, and delay that by over 100 K.", "rev-vdW-DF2": 398.0, "r²SCAN+rVV10": 423.0, "optB88-vdW": 398.0, "RPBE": 423.0}], "agreement": {"margin": 25.0, "all methods but RPBE": {"on_each_member's_sign": {"agree": 2, "disagree": 0}, "on_each_pair's_order": {"agree": 1, "disagree": 0}}, "all methods": {"on_each_member's_sign": {"agree": 2, "disagree": 0}, "on_each_pair's_order": {"agree": 1, "disagree": 0}}, "r²SCAN+rVV10 against rev-vdW-DF2": {"on_each_member's_sign": {"agree": 2, "disagree": 0}, "on_each_pair's_order": {"agree": 1, "disagree": 0}, "mean_difference": 25.0, "mean_absolute_difference_as_percent_of_the_mean_size": 5.4, "mean_absolute_difference_in_changes_between_members_as_percent_of_their_mean_size": 0.0}, "optB88-vdW against rev-vdW-DF2": {"on_each_member's_sign": {"agree": 2, "disagree": 0}, "on_each_pair's_order": {"agree": 1, "disagree": 0}, "mean_difference": -37.5, "mean_absolute_difference_as_percent_of_the_mean_size": 8.1, "mean_absolute_difference_in_changes_between_members_as_percent_of_their_mean_size": 60.0}, "RPBE against rev-vdW-DF2": {"on_each_member's_sign": {"agree": 2, "disagree": 0}, "on_each_pair's_order": {"agree": 1, "disagree": 0}, "mean_difference": -12.5, "mean_absolute_difference_as_percent_of_the_mean_size": 8.1, "mean_absolute_difference_in_changes_between_members_as_percent_of_their_mean_size": 60.0}}}, {"quantity": "the lowest temperature at which one dose of the precursor by itself leaves a C atom a nm² in broken ligands, in K", "methods_and_checks": ["Our own mean-field simulations of thermal ALD on one face of the film, every 25 °C from 50 to 650 °C, with rate constants from plane-wave DFT: rev-vdW-DF2's structures and vibrations, and each functional's single points. Doses are 10 Pa of the precursor for 2 s and 100 Pa of each co-reactant for 10 s. optB88-vdW is close kin to rev-vdW-DF2, and RPBE has no dispersion, which can give a molecule a false barrier to landing. The model has only the film's own surface and buries free carbon only where a quantity says so, so it can miss the decomposition that ends a real window. It assumes that by-products never return, so that an uphill cycle can run, that a dose of Si or B limits itself, and that just one layer of a compound film can react in a cycle, and mixes freely. It also assumes that H and a co-reactant's own species don't crowd the precursor's, though in DFT's layers they do. Many windows rest on that, so a note gives rev-vdW-DF2's value with shared crowding where it differs. Each cycle has its own list of steps, whose choice can change a carbon-bearing precursor's growth hundreds of times, and decide whether there is any. A full layer can jam, since a step's products need their whole size in it, which can give a false lack of growth. Growth can be very sensitive to those sizes: making one residue 7% smaller cut one cycle's a hundredfold, and giving fragments that differ only in H their own sizes, in place of one, moved some onsets by over 200 K, in several functionals alike. Growth counts as the film's where it's near its composition, the precursor doesn't go on depositing with its residues, and no one foreign solid stays favoured, with over one atom a nm² of its foreign elements on the face, through all the doses (in unlimited growth, the precursor's) of the last cycle, or of most of the last ones where they swing. One usually is after some dose, so a real film may be impure. Growth doesn't count as self-limited where a longer dose of the precursor, or of a co-reactant with Al or Zn, was found to raise the deposit steeply, to several layers. All four functionals put every checked deposition from a halide, a carbonyl or RuO4 too far uphill, by about half of its enthalpy's mean size, so a lack of growth, or etching, may be false even where they agree. This model missed our pass mark against published processes (70% of each outcome right, and temperatures within 50 K, better than guessing their median and 75% in order). So did an earlier version, whose cases guided its changes. It ran at its own doses, on flat faces, and is fitted to no case, but wasn't built blind to any. Growth counted, self-limited or not, at any temperature that the paper tried, unless one foreign solid stayed favoured. The figures are rev-vdW-DF2's. Its new cases are too few for a pass. Of 6 processes that grew the metal, it grew it in 3, but all of those are just old cases with one more dose. In 6 that grew an oxide or a nitride, it grew no metal, but nothing else either. For 7 precursors, its temperatures of decomposition were a mean 219 K from the published ones (42% of the absolute temperature; +162 K with its sign), or 120 K (23%; +40 K) if their carbon can become graphite, against 85 K for guessing their median. Many of the published ones are only upper bounds, and one is disputed. On the old cases, which are no test of the changes, it grew the metal in 19 of the 24 that did (RPBE in 4, and rev-vdW-DF2 in 2 if every adsorbate crowds every other), and wrongly in 3 of the 11 that didn't. It was off by 78 K (16%; +58 K) in 18 lowest reported temperatures of growth, against 47 K for guessing, and by 267 K (50%; +255 K) in 8 of decomposition, or 126 K (24%; +37 K) with graphite, against 86 K. Temperatures outside 50 to 650 °C count as those ends, and without graphite 9 of the 15 precursors didn't decompose below 650 °C. Most of the processes that grew the metal burn the ligands of Ru, Rh or Ir, and none confirms the model's growth from a chloride, or of a silicide or an aluminide. The model also missed our pass mark on published processes for Co, Cu, Ni, Pt, W and four nitrides, with no silicide or aluminide among them. They were listed beforehand, but the model was then changed after runs on closely related cycles, and a few weren't calculated. In rev-vdW-DF2 it grew the metal in 13 of 15 that did (7 if every adsorbate crowds every other, and 4 in RPBE), though two of those were only a Cu precursor's own decomposition. The count stayed at 13 until more of nitrogen's steps were added, which made it 14, but that came after these results had been seen, so the gain is no test. It grew the metal in just 2 of 12 more that had been set aside as poorer tests. It grew a conducting nitride in 2 of 10 that did, and only from 450 °C. Of 28 that gave an oxide, another nitride or nothing, it wrongly grew the conductor in 11 (4 with that crowding), and nothing in 14. With O₂ or O₃ as the only co-reactant, all 12 processes of Co, Cu, Ni and W really gave oxides, but it gave the metal in 7. It was off by a mean 122 K (23% of the absolute temperature; +89 K with its sign) in 11 lowest reported temperatures of growth, most of all on the nitrides, against 79 K for guessing their median. In 11 temperatures of decomposition, many only bounds and none on Cu or Ni, it was off by 264 K (51%; +264 K), or 135 K (26%; +84 K) with graphite, against 66 K. Those figures count as 650 °C the 2 that didn't grow below that, and the 7 that didn't decompose (1 with graphite)."], "members": [{"member": "Ir(111)", "note": "Perhaps lower in rev-vdW-DF2, r²SCAN+rVV10 and optB88-vdW. The precursor's carbon has no sink in the model's main runs, so any that stays shuts the face, and limits the growth by assumption. A lack of deposition by the precursor alone, or a window's upper end, is therefore no sign that it's stable. In the other limit, if its carbon can also become graphite with no barrier, which may be too easy, the precursor alone first goes on depositing at 175 °C in rev-vdW-DF2. Only bare C atoms and chains become graphite, so any other fragments can jam the face, and delay that by over 100 K.", "rev-vdW-DF2": 323.0, "r²SCAN+rVV10": 323.0, "optB88-vdW": 323.0, "RPBE": 448.0}, {"member": "IrAl(110)", "note": "None up to 923 K in RPBE. Perhaps lower in rev-vdW-DF2, r²SCAN+rVV10 and optB88-vdW. Any metal from the precursor by itself grows at this compound face's rates, though it would soon cover the face, so such growth may be false. As the precursor lands, a ligand already lets go of much of its hold on the metal, so its binding includes that, and its first barriers aren't those of the whole molecule. Whether a search finds such a form is partly chance, and can make similar precursors' binding differ by over 2 eV. The precursor's carbon has no sink in the model's main runs, so any that stays shuts the face, and limits the growth by assumption. A lack of deposition by the precursor alone, or a window's upper end, is therefore no sign that it's stable. In the other limit, if its carbon can also become graphite with no barrier, which may be too easy, the precursor alone first goes on depositing at 125 °C in rev-vdW-DF2. Only bare C atoms and chains become graphite, so any other fragments can jam the face, and delay that by over 100 K.", "rev-vdW-DF2": 323.0, "r²SCAN+rVV10": 323.0, "optB88-vdW": 323.0}], "agreement": {"margin": 25.0, "all methods but RPBE": {"on_each_member's_sign": {"agree": 2, "disagree": 0}, "on_each_pair's_order": {"agree": 0, "disagree": 0, "too_close_to_tell": 1}}, "all methods": {"on_each_member's_sign": {"agree": 2, "disagree": 0}, "on_each_pair's_order": {"agree": 0, "disagree": 0, "too_close_to_tell": 1}}, "r²SCAN+rVV10 against rev-vdW-DF2": {"on_each_member's_sign": {"agree": 2, "disagree": 0}, "on_each_pair's_order": {"agree": 0, "disagree": 0, "too_close_to_tell": 1}, "mean_difference": 0.0, "mean_absolute_difference_as_percent_of_the_mean_size": 0.0, "mean_absolute_difference_in_changes_between_members_as_percent_of_their_mean_size": null}, "optB88-vdW against rev-vdW-DF2": {"on_each_member's_sign": {"agree": 2, "disagree": 0}, "on_each_pair's_order": {"agree": 0, "disagree": 0, "too_close_to_tell": 1}, "mean_difference": 0.0, "mean_absolute_difference_as_percent_of_the_mean_size": 0.0, "mean_absolute_difference_in_changes_between_members_as_percent_of_their_mean_size": null}}}, {"quantity": "the lowest temperature at which the precursor by itself goes on depositing if its carbon can also become graphite with no barrier, in K", "methods_and_checks": ["Our own mean-field simulations of thermal ALD on one face of the film, every 25 °C from 50 to 650 °C, with rate constants from plane-wave DFT: rev-vdW-DF2's structures and vibrations, and each functional's single points. Doses are 10 Pa of the precursor for 2 s and 100 Pa of each co-reactant for 10 s. optB88-vdW is close kin to rev-vdW-DF2, and RPBE has no dispersion, which can give a molecule a false barrier to landing. The model has only the film's own surface and buries free carbon only where a quantity says so, so it can miss the decomposition that ends a real window. It assumes that by-products never return, so that an uphill cycle can run, that a dose of Si or B limits itself, and that just one layer of a compound film can react in a cycle, and mixes freely. It also assumes that H and a co-reactant's own species don't crowd the precursor's, though in DFT's layers they do. Many windows rest on that, so a note gives rev-vdW-DF2's value with shared crowding where it differs. Each cycle has its own list of steps, whose choice can change a carbon-bearing precursor's growth hundreds of times, and decide whether there is any. A full layer can jam, since a step's products need their whole size in it, which can give a false lack of growth. Growth can be very sensitive to those sizes: making one residue 7% smaller cut one cycle's a hundredfold, and giving fragments that differ only in H their own sizes, in place of one, moved some onsets by over 200 K, in several functionals alike. Growth counts as the film's where it's near its composition, the precursor doesn't go on depositing with its residues, and no one foreign solid stays favoured, with over one atom a nm² of its foreign elements on the face, through all the doses (in unlimited growth, the precursor's) of the last cycle, or of most of the last ones where they swing. One usually is after some dose, so a real film may be impure. Growth doesn't count as self-limited where a longer dose of the precursor, or of a co-reactant with Al or Zn, was found to raise the deposit steeply, to several layers. All four functionals put every checked deposition from a halide, a carbonyl or RuO4 too far uphill, by about half of its enthalpy's mean size, so a lack of growth, or etching, may be false even where they agree. This model missed our pass mark against published processes (70% of each outcome right, and temperatures within 50 K, better than guessing their median and 75% in order). So did an earlier version, whose cases guided its changes. It ran at its own doses, on flat faces, and is fitted to no case, but wasn't built blind to any. Growth counted, self-limited or not, at any temperature that the paper tried, unless one foreign solid stayed favoured. The figures are rev-vdW-DF2's. Its new cases are too few for a pass. Of 6 processes that grew the metal, it grew it in 3, but all of those are just old cases with one more dose. In 6 that grew an oxide or a nitride, it grew no metal, but nothing else either. For 7 precursors, its temperatures of decomposition were a mean 219 K from the published ones (42% of the absolute temperature; +162 K with its sign), or 120 K (23%; +40 K) if their carbon can become graphite, against 85 K for guessing their median. Many of the published ones are only upper bounds, and one is disputed. On the old cases, which are no test of the changes, it grew the metal in 19 of the 24 that did (RPBE in 4, and rev-vdW-DF2 in 2 if every adsorbate crowds every other), and wrongly in 3 of the 11 that didn't. It was off by 78 K (16%; +58 K) in 18 lowest reported temperatures of growth, against 47 K for guessing, and by 267 K (50%; +255 K) in 8 of decomposition, or 126 K (24%; +37 K) with graphite, against 86 K. Temperatures outside 50 to 650 °C count as those ends, and without graphite 9 of the 15 precursors didn't decompose below 650 °C. Most of the processes that grew the metal burn the ligands of Ru, Rh or Ir, and none confirms the model's growth from a chloride, or of a silicide or an aluminide. The model also missed our pass mark on published processes for Co, Cu, Ni, Pt, W and four nitrides, with no silicide or aluminide among them. They were listed beforehand, but the model was then changed after runs on closely related cycles, and a few weren't calculated. In rev-vdW-DF2 it grew the metal in 13 of 15 that did (7 if every adsorbate crowds every other, and 4 in RPBE), though two of those were only a Cu precursor's own decomposition. The count stayed at 13 until more of nitrogen's steps were added, which made it 14, but that came after these results had been seen, so the gain is no test. It grew the metal in just 2 of 12 more that had been set aside as poorer tests. It grew a conducting nitride in 2 of 10 that did, and only from 450 °C. Of 28 that gave an oxide, another nitride or nothing, it wrongly grew the conductor in 11 (4 with that crowding), and nothing in 14. With O₂ or O₃ as the only co-reactant, all 12 processes of Co, Cu, Ni and W really gave oxides, but it gave the metal in 7. It was off by a mean 122 K (23% of the absolute temperature; +89 K with its sign) in 11 lowest reported temperatures of growth, most of all on the nitrides, against 79 K for guessing their median. In 11 temperatures of decomposition, many only bounds and none on Cu or Ni, it was off by 264 K (51%; +264 K), or 135 K (26%; +84 K) with graphite, against 66 K. Those figures count as 650 °C the 2 that didn't grow below that, and the 7 that didn't decompose (1 with graphite)."], "members": [{"member": "Ir(111)", "note": "With shared crowding, 398 K. The precursor's carbon has no sink in the model's main runs, so any that stays shuts the face, and limits the growth by assumption. A lack of deposition by the precursor alone, or a window's upper end, is therefore no sign that it's stable. In the other limit, if its carbon can also become graphite with no barrier, which may be too easy, the precursor alone first goes on depositing at 175 °C in rev-vdW-DF2. Only bare C atoms and chains become graphite, so any other fragments can jam the face, and delay that by over 100 K.", "rev-vdW-DF2": 448.0, "r²SCAN+rVV10": 498.0, "optB88-vdW": 448.0, "RPBE": 473.0}, {"member": "IrAl(110)", "note": "Any metal from the precursor by itself grows at this compound face's rates, though it would soon cover the face, so such growth may be false. As the precursor lands, a ligand already lets go of much of its hold on the metal, so its binding includes that, and its first barriers aren't those of the whole molecule. Whether a search finds such a form is partly chance, and can make similar precursors' binding differ by over 2 eV. The precursor's carbon has no sink in the model's main runs, so any that stays shuts the face, and limits the growth by assumption. A lack of deposition by the precursor alone, or a window's upper end, is therefore no sign that it's stable. In the other limit, if its carbon can also become graphite with no barrier, which may be too easy, the precursor alone first goes on depositing at 125 °C in rev-vdW-DF2. Only bare C atoms and chains become graphite, so any other fragments can jam the face, and delay that by over 100 K.", "rev-vdW-DF2": 398.0, "r²SCAN+rVV10": 423.0, "optB88-vdW": 398.0, "RPBE": 423.0}], "agreement": {"margin": 25.0, "all methods but RPBE": {"on_each_member's_sign": {"agree": 2, "disagree": 0}, "on_each_pair's_order": {"agree": 1, "disagree": 0}}, "all methods": {"on_each_member's_sign": {"agree": 2, "disagree": 0}, "on_each_pair's_order": {"agree": 1, "disagree": 0}}, "r²SCAN+rVV10 against rev-vdW-DF2": {"on_each_member's_sign": {"agree": 2, "disagree": 0}, "on_each_pair's_order": {"agree": 1, "disagree": 0}, "mean_difference": 37.5, "mean_absolute_difference_as_percent_of_the_mean_size": 8.9, "mean_absolute_difference_in_changes_between_members_as_percent_of_their_mean_size": 50.0}, "optB88-vdW against rev-vdW-DF2": {"on_each_member's_sign": {"agree": 2, "disagree": 0}, "on_each_pair's_order": {"agree": 1, "disagree": 0}, "mean_difference": 0.0, "mean_absolute_difference_as_percent_of_the_mean_size": 0.0, "mean_absolute_difference_in_changes_between_members_as_percent_of_their_mean_size": 0.0}, "RPBE against rev-vdW-DF2": {"on_each_member's_sign": {"agree": 2, "disagree": 0}, "on_each_pair's_order": {"agree": 1, "disagree": 0}, "mean_difference": 25.0, "mean_absolute_difference_as_percent_of_the_mean_size": 5.9, "mean_absolute_difference_in_changes_between_members_as_percent_of_their_mean_size": 0.0}}}, {"quantity": "the width of the film's window of self-limited growth up to 400 °C, in K (25 for each temperature in it)", "methods_and_checks": ["Our own mean-field simulations of thermal ALD on one face of the film, every 25 °C from 50 to 650 °C, with rate constants from plane-wave DFT: rev-vdW-DF2's structures and vibrations, and each functional's single points. Doses are 10 Pa of the precursor for 2 s and 100 Pa of each co-reactant for 10 s. optB88-vdW is close kin to rev-vdW-DF2, and RPBE has no dispersion, which can give a molecule a false barrier to landing. The model has only the film's own surface and buries free carbon only where a quantity says so, so it can miss the decomposition that ends a real window. It assumes that by-products never return, so that an uphill cycle can run, that a dose of Si or B limits itself, and that just one layer of a compound film can react in a cycle, and mixes freely. It also assumes that H and a co-reactant's own species don't crowd the precursor's, though in DFT's layers they do. Many windows rest on that, so a note gives rev-vdW-DF2's value with shared crowding where it differs. Each cycle has its own list of steps, whose choice can change a carbon-bearing precursor's growth hundreds of times, and decide whether there is any. A full layer can jam, since a step's products need their whole size in it, which can give a false lack of growth. Growth can be very sensitive to those sizes: making one residue 7% smaller cut one cycle's a hundredfold, and giving fragments that differ only in H their own sizes, in place of one, moved some onsets by over 200 K, in several functionals alike. Growth counts as the film's where it's near its composition, the precursor doesn't go on depositing with its residues, and no one foreign solid stays favoured, with over one atom a nm² of its foreign elements on the face, through all the doses (in unlimited growth, the precursor's) of the last cycle, or of most of the last ones where they swing. One usually is after some dose, so a real film may be impure. Growth doesn't count as self-limited where a longer dose of the precursor, or of a co-reactant with Al or Zn, was found to raise the deposit steeply, to several layers. All four functionals put every checked deposition from a halide, a carbonyl or RuO4 too far uphill, by about half of its enthalpy's mean size, so a lack of growth, or etching, may be false even where they agree. This model missed our pass mark against published processes (70% of each outcome right, and temperatures within 50 K, better than guessing their median and 75% in order). So did an earlier version, whose cases guided its changes. It ran at its own doses, on flat faces, and is fitted to no case, but wasn't built blind to any. Growth counted, self-limited or not, at any temperature that the paper tried, unless one foreign solid stayed favoured. The figures are rev-vdW-DF2's. Its new cases are too few for a pass. Of 6 processes that grew the metal, it grew it in 3, but all of those are just old cases with one more dose. In 6 that grew an oxide or a nitride, it grew no metal, but nothing else either. For 7 precursors, its temperatures of decomposition were a mean 219 K from the published ones (42% of the absolute temperature; +162 K with its sign), or 120 K (23%; +40 K) if their carbon can become graphite, against 85 K for guessing their median. Many of the published ones are only upper bounds, and one is disputed. On the old cases, which are no test of the changes, it grew the metal in 19 of the 24 that did (RPBE in 4, and rev-vdW-DF2 in 2 if every adsorbate crowds every other), and wrongly in 3 of the 11 that didn't. It was off by 78 K (16%; +58 K) in 18 lowest reported temperatures of growth, against 47 K for guessing, and by 267 K (50%; +255 K) in 8 of decomposition, or 126 K (24%; +37 K) with graphite, against 86 K. Temperatures outside 50 to 650 °C count as those ends, and without graphite 9 of the 15 precursors didn't decompose below 650 °C. Most of the processes that grew the metal burn the ligands of Ru, Rh or Ir, and none confirms the model's growth from a chloride, or of a silicide or an aluminide. The model also missed our pass mark on published processes for Co, Cu, Ni, Pt, W and four nitrides, with no silicide or aluminide among them. They were listed beforehand, but the model was then changed after runs on closely related cycles, and a few weren't calculated. In rev-vdW-DF2 it grew the metal in 13 of 15 that did (7 if every adsorbate crowds every other, and 4 in RPBE), though two of those were only a Cu precursor's own decomposition. The count stayed at 13 until more of nitrogen's steps were added, which made it 14, but that came after these results had been seen, so the gain is no test. It grew the metal in just 2 of 12 more that had been set aside as poorer tests. It grew a conducting nitride in 2 of 10 that did, and only from 450 °C. Of 28 that gave an oxide, another nitride or nothing, it wrongly grew the conductor in 11 (4 with that crowding), and nothing in 14. With O₂ or O₃ as the only co-reactant, all 12 processes of Co, Cu, Ni and W really gave oxides, but it gave the metal in 7. It was off by a mean 122 K (23% of the absolute temperature; +89 K with its sign) in 11 lowest reported temperatures of growth, most of all on the nitrides, against 79 K for guessing their median. In 11 temperatures of decomposition, many only bounds and none on Cu or Ni, it was off by 264 K (51%; +264 K), or 135 K (26%; +84 K) with graphite, against 66 K. Those figures count as 650 °C the 2 that didn't grow below that, and the 7 that didn't decompose (1 with graphite)."], "members": [{"member": "Ir(111)", "note": "The precursor's carbon has no sink in the model's main runs, so any that stays shuts the face, and limits the growth by assumption. A lack of deposition by the precursor alone, or a window's upper end, is therefore no sign that it's stable. In the other limit, if its carbon can also become graphite with no barrier, which may be too easy, the precursor alone first goes on depositing at 175 °C in rev-vdW-DF2. Only bare C atoms and chains become graphite, so any other fragments can jam the face, and delay that by over 100 K. At 225 °C in r²SCAN+rVV10 the cycles don't settle, but swing, and their mean is given. Such swings need the model's uniform layer, and may not be real.", "rev-vdW-DF2": 0.0, "r²SCAN+rVV10": 0.0, "optB88-vdW": 0.0, "RPBE": 0.0}, {"member": "IrAl(110)", "note": "Any metal from the precursor by itself grows at this compound face's rates, though it would soon cover the face, so such growth may be false. As the precursor lands, a ligand already lets go of much of its hold on the metal, so its binding includes that, and its first barriers aren't those of the whole molecule. Whether a search finds such a form is partly chance, and can make similar precursors' binding differ by over 2 eV. The precursor's carbon has no sink in the model's main runs, so any that stays shuts the face, and limits the growth by assumption. A lack of deposition by the precursor alone, or a window's upper end, is therefore no sign that it's stable. In the other limit, if its carbon can also become graphite with no barrier, which may be too easy, the precursor alone first goes on depositing at 125 °C in rev-vdW-DF2. Only bare C atoms and chains become graphite, so any other fragments can jam the face, and delay that by over 100 K. In rev-vdW-DF2 at 175 to 400 °C a dose converts or removes nearly all of the main solid in the one layer within reach, so with a deeper reach it might go on.", "rev-vdW-DF2": 0.0, "r²SCAN+rVV10": 0.0, "optB88-vdW": 0.0, "RPBE": 0.0}], "agreement": {"margin": 25.0, "all methods but RPBE": {"on_each_member's_sign": {"agree": 0, "disagree": 0, "too_close_to_tell": 2}, "on_each_pair's_order": {"agree": 0, "disagree": 0, "too_close_to_tell": 1}}, "all methods": {"on_each_member's_sign": {"agree": 0, "disagree": 0, "too_close_to_tell": 2}, "on_each_pair's_order": {"agree": 0, "disagree": 0, "too_close_to_tell": 1}}, "r²SCAN+rVV10 against rev-vdW-DF2": {"on_each_member's_sign": {"agree": 0, "disagree": 0, "too_close_to_tell": 2}, "on_each_pair's_order": {"agree": 0, "disagree": 0, "too_close_to_tell": 1}, "mean_difference": 0.0, "mean_absolute_difference_as_percent_of_the_mean_size": null, "mean_absolute_difference_in_changes_between_members_as_percent_of_their_mean_size": null}, "optB88-vdW against rev-vdW-DF2": {"on_each_member's_sign": {"agree": 0, "disagree": 0, "too_close_to_tell": 2}, "on_each_pair's_order": {"agree": 0, "disagree": 0, "too_close_to_tell": 1}, "mean_difference": 0.0, "mean_absolute_difference_as_percent_of_the_mean_size": null, "mean_absolute_difference_in_changes_between_members_as_percent_of_their_mean_size": null}, "RPBE against rev-vdW-DF2": {"on_each_member's_sign": {"agree": 0, "disagree": 0, "too_close_to_tell": 2}, "on_each_pair's_order": {"agree": 0, "disagree": 0, "too_close_to_tell": 1}, "mean_difference": 0.0, "mean_absolute_difference_as_percent_of_the_mean_size": null, "mean_absolute_difference_in_changes_between_members_as_percent_of_their_mean_size": null}}}]}